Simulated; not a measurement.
{"property": "segregation of a dopant, solute or vacancy to a planar fault", "host": "Al", "host_structure": "fcc", "fault": "top of the slip by 1/6[1 1 -2] on (1 1 1)", "guest": "Nb on a site of Al", "series": ["Guests on sites of Al at the top of the slip by 1/6[1 1 -2] on (1 1 1) in fcc Al"], "definition": "A segregation energy is that of the cell with the guest at a site, less that with it at the reference, 10.4 Å from the fault's middle. A negative one means that the fault binds the guest. The crystal has slipped by 0.62 of the vector, where its energy is highest, so a negative one lowers the barrier to slip.", "method": "r²SCAN, with plane waves and PAW, in a fixed periodic cell of 120 sites, in which the faults lie 23 Å apart and the guest 9.8 Å from its images. The learned potential PET-MAD, which knows no charge, relaxed 15 starts, with the guest or its neighbours pushed off each site. r²SCAN relaxed every atom, from each ideal site, keeping each start's symmetry, with each atomic plane's centre held sideways. The plane waves faded out smoothly about a cutoff of 330 eV, with Gaussian smearing of 0.2 eV, and energies are taken to zero width. It was relaxed on 4×4×2 k-points, and its energy is on 10×10×3. The DFT code's search for lower electronic states ran on each final structure, on the coarser mesh, and included magnetic ones. PBEsol and RPBE repeated the main sites as single points on r²SCAN's structures, at 300 and 300 eV. The structures were scaled by 1.005 for PBEsol and 1.018 for RPBE, which brings the pure host to that functional's own volume. There is no spin–orbit coupling, and no vibration or temperature. Neighbours are listed out to 3.45 Å, or to 1.22 times the nearest one's distance if that is more.", "known_errors": "These segregation energies haven't been checked against measurements. Wider or longer cells, or denser k-meshes, moved the energies of ten substitutional solutes in nonmagnetic elemental metals by 0.005 eV (5%) on average, and at most by 0.02. Larger cells weren't tried in compounds. A search with three times the starts and no symmetry changed one of 13 cases drawn at random, none of them an interstitial, by over 0.01 eV. That was Ni in TiN, by 0.06, which can leave its site in several directions. A metal's expansion is an estimate, corrected by the finer mesh's stress and a guessed stiffness, and can differ by 0.05 Å from its relaxed structure's.", "doubts": ["Some of these results are doubtful; see the notes after them."], "segregation_energy_on_the_site_nearest_the_fault's_middle_eV": {"r2SCAN": -0.065, "PBEsol": 0.036, "RPBE": 0.042}, "agreement": "The methods disagree on the sign. They span 0.107, or 224% of their mean size.", "sites": [{"height_ang": -1.19, "segregation_energy_eV": {"r2SCAN": -0.065, "PBEsol": 0.036, "RPBE": 0.042}, "r2SCAN": {"without_the_guest": {"neighbours_ang": "2 Al at 2.783, 6 Al at 2.825, 3 Al at 2.832, 1 Al at 3.283"}, "neighbours_ang": "2 Al at 2.750, 4 Al at 2.823, 2 Al at 2.843, 2 Al at 2.870, 1 Al at 2.875, 1 Al at 3.096, 1 Al at 3.440", "move_off_the_site_ang": 0.12, "segregation_on_the_coarser_mesh_eV": -0.031}}, {"height_ang": -3.51, "segregation_energy_eV": {"r2SCAN": -0.013, "PBEsol": 0.031, "RPBE": 0.038}, "r2SCAN": {"without_the_guest": {"neighbours_ang": "9 Al at 2.824, 3 Al at 2.832"}, "neighbours_ang": "1 Al at 2.793, 2 Al at 2.806, 3 Al at 2.812, 1 Al at 2.816, 4 Al at 2.827, 1 Al at 2.836", "move_off_the_site_ang": 0.05, "segregation_on_the_coarser_mesh_eV": 0.004}}, {"height_ang": -5.82, "segregation_energy_eV": {"r2SCAN": 0.014}, "r2SCAN": {"without_the_guest": {"neighbours_ang": "12 Al at 2.825"}, "neighbours_ang": "3 Al at 2.801, 7 Al at 2.812, 2 Al at 2.816", "move_off_the_site_ang": 0.02, "segregation_on_the_coarser_mesh_eV": 0.0}}, {"height_ang": -8.12, "segregation_energy_eV": {"r2SCAN": -0.021}, "r2SCAN": {"without_the_guest": {"neighbours_ang": "12 Al at 2.826"}, "neighbours_ang": "7 Al at 2.809, 5 Al at 2.814", "move_off_the_site_ang": 0.0, "segregation_on_the_coarser_mesh_eV": -0.021}}, {"height_ang": -10.43, "role": "the reference", "stands_at_eV": 0.0, "r2SCAN": {"without_the_guest": {"neighbours_ang": "12 Al at 2.826"}, "neighbours_ang": "8 Al at 2.810, 4 Al at 2.816", "move_off_the_site_ang": 0.0}}], "change_in_the_fault's_energy_for_each_percent_of_those_sites_mJ_per_m2": {"about": "It's an estimate for dilute guests spread at random, with no segregation. One part sums the energies on the 6 atomic planes of Al nearest the fault, and is uncertain by about 2.9, from the reference alone. The other is from the fault's own stress, as each per cent changes the lattice by +0.047%, taken as alike along all axes.", "r2SCAN": -3.0, "its_parts": {"from_the_sites": -3.0, "from_the_lattice": 0.0}}, "relaxation_volume_at_the_reference_from_the_cell's_pressure_r2SCAN_ang3": 2.3, "clean_fault_r2SCAN": {"energy_mJ_per_m2": 218, "expansion_along_the_normal_ang": 0.09, "volume_for_each_site_ang3": 16.02}, "perfect_crystal_r2SCAN": {"space_group": "Fm-3m (225)", "unstrained_cell_to_which_the_indices_refer": {"a_ang": 3.995, "b_ang": 3.995, "c_ang": 3.995, "alpha": 90.0, "beta": 90.0, "gamma": 90.0}, "bulk_modulus_at_fixed_shape_and_sites_GPa": 92}, "structures_r2SCAN": {"about": "The atoms are those nearest the guest, in Å from it, with z along the fault's normal.", "cell_ang": [[8.475, -4.893, 0.0], [0.0, 9.786, 0.0], [-0.537, 1.321, 23.177]], "at_a_height_of_-1.19_ang": ["Nb 0.000 0.000 0.000", "Al -0.547 1.383 2.312", "Al 0.923 -1.166 2.313", "Al 1.416 -2.440 -0.104", "Al -1.405 2.446 -0.105", "Al -1.380 -2.460 -0.134", "Al -2.820 0.034 -0.136", "Al 1.429 2.455 -0.121", "Al 2.840 0.010 -0.121", "Al 0.013 1.614 -2.373", "Al 1.403 -0.796 -2.374", "Al -1.387 -0.801 -2.388", "Al -1.871 -1.083 2.217", "Al 2.261 1.305 2.241", "Al 0.019 -3.305 -2.449", "Al -2.852 1.670 -2.449", "Al 2.877 1.662 -2.444", "Al -0.537 -3.601 2.294", "Al -3.390 1.335 2.292", "Al 3.724 -1.116 2.288", "Al 0.897 3.785 2.289", "Al -0.526 -0.304 4.599", "Al 2.299 -3.582 2.272", "Al -1.952 3.784 2.270", "Al -4.226 -2.440 -0.138", "Al 0.019 -4.884 -0.117", "Al -4.220 2.459 -0.118", "Al -2.783 -3.245 -2.444", "Al -1.398 4.053 -2.434", "Al 2.812 -3.238 -2.432"], "at_the_reference": ["Nb 0.000 0.000 0.000", "Al 0.004 -1.619 2.294", "Al -1.400 0.813 2.294", "Al -1.402 -0.808 -2.296", "Al 1.407 -0.808 -2.295", "Al 0.003 1.623 -2.294", "Al 1.407 0.812 2.294", "Al -1.404 -2.436 0.002", "Al -2.812 0.003 0.001", "Al 1.411 -2.434 0.002", "Al -1.402 2.440 0.002", "Al 1.411 2.438 0.001", "Al 2.817 0.003 0.002", "Al -2.860 -1.652 2.322", "Al 0.004 -3.305 -2.323", "Al -2.860 1.657 -2.323", "Al 2.867 -1.652 2.324", "Al 2.867 1.657 -2.321", "Al 0.004 3.310 2.324", "Al -2.793 -3.251 -2.314", "Al 1.421 -4.045 2.317", "Al -4.212 0.798 2.317", "Al -1.414 4.050 -2.315", "Al -2.793 3.255 2.316", "Al 2.800 -3.250 -2.315", "Al 4.219 -0.794 -2.314", "Al 2.799 3.256 2.315", "Al -1.414 0.823 -4.598", "Al 0.004 -1.635 -4.599", "Al 1.422 0.822 -4.597"]}, "notes_on_the_results": {"doubts": ["The two farthest sites differ by 0.021 eV, or 32% of the largest energy near the fault, so the reference is that uncertain."]}, "run_times": ["r²SCAN relaxation of the perfect crystal, in the DFT code (1 atoms): 9 s on 8 vCPUs (AMD EPYC).", "r²SCAN single points of the perfect crystal, in the DFT code (10 atoms): 59 s on 8 vCPUs (AMD EPYC).", "r²SCAN relaxations and single points along a slip, in the DFT code, 2 runs (10 atoms): 62 to 598 s each on 16 vCPUs (AMD EPYC).", "a search of a guest's sites and forms on the learned potential PET-MAD (120 atoms): 49 s on 16 vCPUs (Intel Xeon).", "r²SCAN runs of the wide cell without a guest, in the DFT code, 2 runs (120 atoms): 194 to 200 s each on 16 vCPUs (AMD EPYC, Intel Xeon).", "r²SCAN relaxation and single point of a guest at one site, in the DFT code, 5 runs (120 atoms): 792 to 1,322 s each on 16 vCPUs (AMD EPYC 9755, Intel Xeon).", "PBEsol search for the perfect crystal's volume, in the DFT code (1 atoms): 4 s on 8 vCPUs (AMD EPYC).", "PBEsol single points on r²SCAN's structures, in the DFT code, 3 runs (120 atoms): 397 to 510 s each on 16 vCPUs (Intel Xeon 6975P-C).", "RPBE search for the perfect crystal's volume, in the DFT code (1 atoms): 5 s on 8 vCPUs (AMD EPYC).", "RPBE single points on r²SCAN's structures, in the DFT code, 3 runs (120 atoms): 414 to 523 s each on 16 vCPUs (AMD EPYC 9755, Intel Xeon 6975P-C)."]}